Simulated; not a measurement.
{"formula": "CaP3", "space_group": "C2/m", "property": "plasma frequency and Fermi velocity", "method": {"name": "r²SCAN", "program": "The DFT code and BoltzTraP2 26.3.1", "known_error": "In our tests on 28 metals, its plasma frequencies missed the measured ones by 13% in the median and were mostly too high, most of all in the magnets Fe and FeSn, at 1.7 and 2.6 times the measured."}, "caution": "Some of these results are doubtful; see the notes after them.", "values": {"plasma_frequency_eV": null, "rms_fermi_velocity_1e5_m_per_s": null, "resistivity_times_mean_free_path_1e-16_ohm_m2": null}, "structure": {"cell": {"a": 8.655, "b": 7.243, "c": 5.62, "beta": 112.94}, "sites": [["Ca", "4i", 0.1629, 0, 0.3602], ["P", "4i", 0.4961, 0, 0.1977], ["P", "8j", 0.1413, 0.2452, 0.8107]], "relaxed_in": "r²SCAN", "starting_structure": "a guess, made by putting other elements into another crystal's structure, and relaxing or resizing it with learned potentials"}, "ground_state": {"method": "r²SCAN", "program": "dft", "energy_above_hull_meV_per_atom": 0, "magnetic_order": "none"}, "notes_on_the_results": {"notes": ["BoltzTraP2 interpolated the bands from 15368 irreducible k-points. The sums over the Fermi surface are at 300 K, without spin–orbit coupling. The plasma frequency is Drude's, unscreened. All electrons are taken to have one mean free path λ, which isn't calculated. Correlations that make electrons heavier are left out. The figures below failed a check, so they are only a guide, and aren't given as values.", "The plasma frequency is 0.43 eV along b, 0.30 at 12° from c and 0.23 at 12° from the normal to the bc plane, with a root mean square of 0.33. The root-mean-square velocity is 2.88 × 10⁵ m/s. On their own k-mesh, these sums have 0.010 states per eV and atom at the Fermi level.", "The resistivity times λ is 815 × 10⁻¹⁶ Ω m² along b, 2000 at 20° from c and 3000 at 4° from [101], with a harmonic mean of 1500. A product of over 999 isn't given as a value, since it is only rough, and the k-mesh's noise can make it far too low.", "With under 0.02 states per eV and atom at the Fermi level the sums are unsure, since the k-meshes may miss or misjudge such small pockets of carriers.", "These figures aren't quite converged: between the two densest k-meshes that were used, the lowest, the middle and the highest plasma frequency differ by 0.00, 0.02 and 0.01 eV, and their root mean square by 3%.", "The remaining notes are on the crystal's structure and ground state.", "The ground state's bands, in r²SCAN, touch or overlap only slightly, and that functional can close a real gap."]}, "run_times": {"this_property": ["r²SCAN single point with band energies, 17 runs (8 atoms, 147 k-points): from 7 s (bands at 140 k-points) to 38 s (bands at 3,074 k-points) on 16 vCPUs (AMD EPYC), summing to 6.3 min.", "BoltzTraP2, band interpolation and Boltzmann transport, 4 runs (8 atoms, 2 bands): from 2 s (140 irreducible k-points) to 34 s (2,563 irreducible k-points) on 4 vCPUs (AMD EPYC), summing to 45 s.", "BoltzTraP2, band interpolation and Boltzmann transport, 2 runs (8 atoms, 2 bands): 2.2 min (7,455 irreducible k-points) and 19 min (15,368 irreducible k-points) on 32 vCPUs.", "Together these used 13 vCPU-hours."]}}